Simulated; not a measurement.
{"formula": "Ag2ZnGeSe4", "space_group": "I-4", "property": "surface energy and band edges", "of": {"face": "(1 0 1)", "terminations": ["Se, with Zn at 0.48 Å beneath it as cut", "Ag, with Se at 0.71 Å beneath it as cut"]}, "method": {"name": "r²SCAN on a slab", "program": "dft"}, "notes": ["The cut breaks 8.0 Ag–Se (2.63 to 2.67 Å) and 2.7 Zn–Se (2.45 Å) bonds per nm², for the two new faces together.", "The slab's two sides differ, so its energy and stress are their means, and any pair of numbers is in the order of the terminations.", "The slab is bare and stoichiometric. A learned potential (PET-OMat) chose its cut.", "The remaining notes are on the crystal's structure and ground state.", "r²SCAN puts Cu's and Ag's filled d levels too high, so such a compound's gap is typically 0.6 to 1.1 eV too narrow, and can close."], "caution": "Some of these results are doubtful; see the notes after them.", "values": {"mean_surface_energy_J_per_m2": null, "ionisation_energy_eV": null, "electron_affinity_eV": null}, "structure": {"cell": {"a": 6.005, "c": 11.012}, "sites": [["Ag", "2a", 0, 0, 0], ["Ag", "2c", 0, 0.5, 0.25], ["Zn", "2b", 0, 0, 0.5], ["Ge", "2d", 0, 0.5, 0.75], ["Se", "8g", 0.2171, 0.2576, 0.6261]], "relaxed_in": "r²SCAN", "starting_structure": "a guess, made by putting other elements into another crystal's structure, and relaxing or resizing it with learned potentials", "slab": {"atoms": 32, "thickness_A": 21.1, "surface_cell": {"a": 6.01, "b": 6.95, "gamma": 115.6}}}, "ground_state": {"method": "r²SCAN", "program": "dft", "energy_above_hull_meV_per_atom": 0, "magnetic_order": "none"}, "notes_on_the_results": {"notes": ["As cut, the slab seems to have an electric field inside, from a polar cut or from charge that passes between its sides, and it wasn't relaxed. Another termination of this face needn't have one. Such a field tilts a slab's levels, and makes its energy depend on its thickness. So its figures are unreliable, and none is given as a value."], "on_the_method": {"known_error": "None applies, since it gives no value."}}, "run_times": {"this_property": ["The learned potential PET-OMat, first guess at the structure, which DFT may not use (8 atoms): 11 s on 4 vCPUs (Intel Xeon).", "The learned potential PET-OMat, screening and relaxations of candidate slabs, 5 runs (at most 128 atoms): from 45 s (1 face) to 4.0 min (14 faces) on 16 vCPUs (Intel Xeon), summing to 7.4 min.", "r²SCAN single point, 28 runs: from 26 s (16 atoms, 99 k-points) to 8.6 min (96 atoms, 25 k-points, cell with vacuum) on 16 vCPUs (AMD EPYC), summing to 58 min.", "r²SCAN single point, 6 runs: from 26 s (8 atoms, 200 k-points) to 36 s (8 atoms, 175 k-points) on 4 vCPUs (AMD EPYC), summing to 3.2 min.", "r²SCAN relaxation in a fixed cell, 3 runs (cell with vacuum): from 77 s (32 atoms, 12 k-points, 7 steps) to 3.1 min (48 atoms, 12 k-points, 10 steps) on 16 vCPUs (AMD EPYC), summing to 5.9 min.", "r²SCAN single point with band energies (48 atoms, 20 k-points, bands at 20 k-points, cell with vacuum): 2.5 min on 16 vCPUs (AMD EPYC).", "r²SCAN single point with band energies, 2 runs (8 atoms, bands at 1 k-point): 9 s (75 k-points) and 10 s (5×5×5 k-mesh) on 4 vCPUs (AMD EPYC).", "HSE06 single point with band energies (8 atoms, 75 k-points, bands at 2 k-points): 37 s on 16 vCPUs (AMD EPYC).", "Together these used 20 vCPU-hours.", "These runs were for 9 cuts of its faces together."]}}